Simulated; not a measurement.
{"property": "nucleation of a metal on a surface: a small cluster, flat against heaped", "metal": "Pd", "atoms": 4, "substrate": "a free monolayer of MoS₂, with one top S in 16 missing", "series": ["Pd clusters on a free monolayer of MoS₂, with one top S in 16 missing, by the number of atoms", "Clusters of 4 atoms on a free monolayer of MoS₂, with one top S in 16 missing, by the metal", "Clusters of 4 Pd atoms, by the substrate"], "slab": "The sheet has the bulk crystal's lattice, and one atom is held so that it can't drift. Its cell has 47 atoms.", "method": "Plane-wave PAW DFT in our DFT code, with a dipole correction, a 2×2 k-mesh and 0.03 eV of Gaussian smearing, from which the energies are extrapolated to none. r²SCAN+rVV10 (cutoff 450 eV) chose the structures. PBEsol (420 eV) and rev-vdW-DF2 (420 eV) relaxed those again wherever they give a value, with no wider search. All are on r²SCAN+rVV10's lattice. HSE06+D3(BJ) (420 eV) gives single points on r²SCAN+rVV10's structures. r²SCAN+rVV10 in VASP (600 eV) gives single points on r²SCAN+rVV10's structures, for which two starts of the spins were tried. In our DFT code each final energy had a search for lower electronic states with collinear spins, which doesn't try every magnetic order. There is no spin–orbit, zero-point or thermal term, and no vibrations were calculated. The free atom is in each method's lowest state, which needn't be the real atom's.", "search": "The learned potentials PET-MAD-S v1.6.0 and PET-OMat-S v1.0.0 (with D3) and a third one relaxed 450 random, grown and altered starts, and any that split or came within 4.3 Å of its periodic image was dropped. r²SCAN+rVV10 at 450 eV on a 1×1 k-mesh shifted off Γ began to relax 18 of their low structures, and went on with 8, of which 3 had the full settings. A potential also chose some of the relaxations' steps, but every structure here ends on DFT's own forces (at most 0.06 eV/Å, or 0.08 in the other relaxed methods).", "definitions": "A cluster is heaped if an atom sits on top of others, or stands over 1.2 Å above one and clearly further from the slab, so an upright one counts. Any other is called flat, and can be tilted, puckered or even three-dimensional. Either may be a saddle. One under which a bond of the slab has parted counts apart, as reacted. Reactions, alloying and defects weren't searched for. But for their difference, the energies are of the lower of flat and heaped, and a positive binding is a gain.", "known_errors": "This method missed our own marks against measurements. In r²SCAN+rVV10, dimers' binding on metals had a median error of 47% (0.09 eV; always guessing the measured median gives 34%), too strong in 6 of 14, with the right sign in 10 of 11 changes over 0.1 eV. Lone atoms' binding, nearly all on metals, had a median error of 26% (0.53 eV; always guessing the measured median gives 15%), too strong in 21 of 26, with the right sign in 48 of 62 changes over 0.1 eV. Whether the flat cluster of six is the lower gave the observed wetting in 50 of 59 pairs, and wrongly said 'wets' in 9 and 'does not wet' in 0, while guessing that metals alone are wetted gets 50. No nitride, silica or passivated face was among these. A search of twice the effort from another seed, on 25 random pairs of this sort, ended over 0.1 eV lower for 8 of 129 structures and as much higher for 1 (by at most 1.2 eV, or 11% of that one's binding against free atoms). It found 6 forms that the first hadn't, and missed 3. With a denser mesh (and a metal one layer thicker) or a wider sheet, the binding per atom of 12 clusters of four against free atoms moved by at most 0.09 eV (2%). Heaped less flat moved by at most 0.11 eV (10% of its mean size), but for one case whose new search missed the lowest heap, by 2.0 eV.", "doubts": ["The lone adatom sits in the cell's one vacancy, so a binding against lone adatoms or smaller clusters sets one cluster on one vacancy against parts that each have their own. It's far weaker than the binding of an atom that arrives over the perfect sheet, and a negative value doesn't mean that the atoms repel.", "Bulk Pd is magnetic in r²SCAN+rVV10, which the real metal isn't.", "Some of these results are doubtful; see the notes after them."], "note": "Its flat form's atoms differ in height by 1.6 Å, so that form isn't a level layer.", "energies_eV": {"heaped less flat, for the whole cluster (positive if flat is lower)": {"r²SCAN+rVV10": 0.61, "PBEsol": 0.54, "rev-vdW-DF2": 0.57, "HSE06+D3(BJ)": 1.07}, "binding per atom, against lone adatoms": {"r²SCAN+rVV10": -1.2, "PBEsol": -1.12, "rev-vdW-DF2": -1.17, "HSE06+D3(BJ)": -1.34}, "binding of the last atom, against a lone adatom": {"r²SCAN+rVV10": -1.36, "PBEsol": -1.25, "rev-vdW-DF2": -1.33}, "energy per atom over the bulk metal": {"r²SCAN+rVV10": 1.08, "PBEsol": 0.99, "rev-vdW-DF2": 0.99}, "binding per atom, against free atoms": {"r²SCAN+rVV10": 3.35, "PBEsol": 3.45, "rev-vdW-DF2": 3.03, "HSE06+D3(BJ)": 2.98, "r²SCAN+rVV10 in VASP": 3.35}, "binding against two clusters, of 2 and 2 atoms": {"r²SCAN+rVV10": -1.11, "PBEsol": -1.01, "rev-vdW-DF2": -1.11, "HSE06+D3(BJ)": -1.43}}, "agreement_on_the_sign": {"heaped less flat, for the whole cluster (positive if flat is lower)": "all 4 methods agree", "binding per atom, against lone adatoms": "all 4 methods agree"}, "changes_of_form": ["In r²SCAN+rVV10 in VASP the heaped cluster gave no value."], "structures_in_r²SCAN+rVV10": {"surface_cell_ang": [[12.69, 0.0], [-6.35, 10.99]], "flat": {"shape": "three-dimensional", "raised_atoms": 0, "distances_between_neighbours_ang": [2.67, 2.74, 2.75, 2.82, 2.94], "each_atom's_nearest_in_the_slab_ang": ["S 2.21, S 2.44, S 2.53", "Mo 2.63, Mo 2.68, Mo 2.69, S 3.00", "S 2.26, S 2.48", "S 2.26"], "heights_over_the_clean_slab's_highest_atom_but_H_ang": [1.37, 0.3, 1.69, 1.85], "largest_move_of_a_slab_atom_but_H_ang": 0.1, "bader_charge_e": 0.11, "atoms'_Hirshfeld_moments_muB": [0.0, 0.0, 0.0, 0.0], "moment_of_the_cell_muB": 0.0, "highest_filled_and_lowest_empty_level_on_the_mesh_from_the_vacuum_eV": [-5.1, -3.99], "binding_within_the_cluster_lifted_off_and_frozen_eV": 6.04, "binding_of_that_frozen_cluster_to_the_slab_eV": 7.38, "distance_to_its_periodic_image_ang": 8.5, "atoms_from_its_middle_ang": ["Pd -0.74 -2.24 0.07", "Pd 0.75 1.91 -1.00", "Pd -1.26 0.63 0.39", "Pd 1.24 -0.30 0.55"], "nearest_slab_atoms_ang": ["S -0.81 -0.62 -1.43", "S 2.35 -0.74 -1.37", "S 0.82 -3.55 -1.29", "S -2.38 1.99 -1.37", "S -2.45 -3.54 -1.27", "Mo 0.80 0.16 -2.97", "Mo -0.81 2.90 -2.94", "Mo 2.34 2.89 -2.94", "Mo -0.82 -2.62 -2.87", "S 3.88 1.96 -1.36", "S 2.30 4.65 -1.34", "S -0.79 4.67 -1.35"]}, "heaped": {"shape": "three-dimensional", "raised_atoms": 1, "distances_between_neighbours_ang": [2.57, 2.58, 2.59, 2.59, 2.61, 2.61], "each_atom's_nearest_in_the_slab_ang": ["S 2.38, S 2.38", "S 2.34, S 2.38", "S 2.34, S 2.37", "S 4.55"], "heights_over_the_clean_slab's_highest_atom_but_H_ang": [1.25, 1.17, 1.16, 3.32], "largest_move_of_a_slab_atom_but_H_ang": 0.09, "bader_charge_e": 0.16, "atoms'_Hirshfeld_moments_muB": [0.4, 0.3, 0.3, 0.6], "moment_of_the_cell_muB": 2.0, "highest_filled_and_lowest_empty_level_on_the_mesh_from_the_vacuum_eV": [-5.27, -4.94], "binding_within_the_cluster_lifted_off_and_frozen_eV": 7.5, "binding_of_that_frozen_cluster_to_the_slab_eV": 5.31, "distance_to_its_periodic_image_ang": 10.1, "atoms_from_its_middle_ang": ["Pd -1.31 0.75 -0.47", "Pd -0.04 -1.49 -0.55", "Pd 1.27 0.77 -0.57", "Pd 0.08 -0.03 1.59"], "nearest_slab_atoms_ang": ["S -1.61 -2.73 -1.76", "S 1.56 2.76 -1.77", "S 3.15 -0.01 -1.77", "S -3.16 -0.02 -1.75", "S 1.59 -2.72 -1.76", "S -1.56 2.74 -1.75", "Mo 1.56 0.91 -3.34", "Mo -0.01 -1.79 -3.34", "Mo -1.54 0.89 -3.33"]}}, "states_in_HSE06+D3(BJ)": {"flat": {"moment_of_the_cell_muB": 0.0, "highest_filled_and_lowest_empty_level_on_the_mesh_from_the_vacuum_eV": [-5.43, -3.74]}, "heaped": {"moment_of_the_cell_muB": 2.0, "highest_filled_and_lowest_empty_level_on_the_mesh_from_the_vacuum_eV": [-5.46, -4.5]}, "clean slab": {"band_edges_from_the_vacuum_on_a_3x3_mesh_through_Gamma_eV": [-6.25, -4.62]}, "D3's_part_of_heaped_less_flat_which_can_jump_with_coordination_eV": 0.27}, "lone_adatom": {"binding_against_the_free_atom_eV": {"r²SCAN+rVV10": 4.56, "PBEsol": 4.58, "rev-vdW-DF2": 4.2, "HSE06+D3(BJ)": 4.32}, "in_r²SCAN+rVV10": {"each_atom's_nearest_in_the_slab_ang": ["Mo 2.65, Mo 2.65, Mo 2.65"], "heights_over_the_clean_slab's_highest_atom_but_H_ang": [0.29], "largest_move_of_a_slab_atom_but_H_ang": 0.08, "bader_charge_e": -0.16, "atoms'_Hirshfeld_moments_muB": [0.0], "moment_of_the_cell_muB": 0.0, "highest_filled_and_lowest_empty_level_on_the_mesh_from_the_vacuum_eV": [-5.88, -4.36]}}, "free_atom's_unpaired_electrons": {"r²SCAN+rVV10": 0.0, "PBEsol": 0.0, "rev-vdW-DF2": 0.0, "HSE06+D3(BJ)": 0.0, "r²SCAN+rVV10 in VASP": 0.0}, "bulk_metal_cohesive_energy_eV": {"r²SCAN+rVV10": 4.44, "PBEsol": 4.44, "rev-vdW-DF2": 4.02}, "clean_slab_in_r²SCAN+rVV10": {"band_edges_from_the_vacuum_on_a_3x3_mesh_through_Gamma_eV": [-6.02, -4.85]}, "other_runs": "Those of the lone adatom, the clean slab and the other references are in this pair's record of two atoms, and each smaller cluster's in its own.", "notes_on_the_results": {"doubts": ["The program questioned the state or energy of the lone adatom in HSE06+D3(BJ) (dispersion_reference_change)."]}, "run_times": ["relaxations with a learned potential, and not DFT, 5 runs (51 atoms): 1 to 19 s each on one shared H100.", "search for a cluster's structures on the learned potential PET-MAD-S v1.6.0 (51 atoms): 176 s on 8 vCPUs (AMD EPYC).", "search for a cluster's structures on the learned potential PET-OMat-S v1.0.0 (51 atoms): 247 s on 8 vCPUs (AMD EPYC).", "r²SCAN+rVV10 points of a first look at a cluster, in our DFT code, 11 runs (51 atoms): 68 to 220 s each on 8 vCPUs (AMD EPYC, AMD EPYC 9755, Intel Xeon).", "r²SCAN+rVV10 points of a first look at a cluster (first steps chosen on PET-MAD-S v1.6.0, corrected to them), in our DFT code, 4 runs (51 atoms): 131 to 219 s each on 8 vCPUs (AMD EPYC, AMD EPYC 9755, Intel Xeon).", "r²SCAN+rVV10 points of a first look at a cluster (first steps chosen on PET-OMat-S v1.0.0, corrected to them), in our DFT code, 3 runs (51 atoms): 93 to 404 s each on 8 vCPUs (AMD EPYC, AMD EPYC 9755, Intel Xeon).", "r²SCAN+rVV10 points that relax a cluster (first steps chosen on PET-MAD-S v1.6.0, corrected to them), in our DFT code, 2 runs (51 atoms): 52 to 133 s each on 8 vCPUs (AMD EPYC 9755, Intel Xeon).", "r²SCAN+rVV10 points that relax a cluster, in our DFT code, 4 runs (51 atoms): 37 to 169 s each on 8 vCPUs (AMD EPYC, AMD EPYC 9755).", "r²SCAN+rVV10 points that relax a cluster, with the search for lower states (first steps chosen on PET-MAD-S v1.6.0, corrected to them), in our DFT code, 2 runs (51 atoms): 303 to 409 s each on 16 vCPUs (Intel Xeon 6975P-C).", "r²SCAN+rVV10 points that relax a cluster, with the search for lower states, in our DFT code (51 atoms): 421 s on 16 vCPUs (AMD EPYC 9755).", "PBEsol points that relax a cluster, with the search for lower states (first steps chosen on PET-MAD-S v1.6.0, corrected to them), in our DFT code, 2 runs (51 atoms): 238 to 337 s each on 16 vCPUs (Intel Xeon).", "rev-vdW-DF2 points that relax a cluster, with the search for lower states (first steps chosen on PET-MAD-S v1.6.0, corrected to them), in our DFT code, 2 runs (51 atoms): 159 to 207 s each on 16 vCPUs (AMD EPYC).", "HSE06+D3(BJ) single point of a cluster on its slab, with the search for lower states, in our DFT code, 2 runs (51 atoms): 33 to 104 s each on one H100.", "r²SCAN+rVV10 single points of a cluster lifted off its slab, with the search for lower states, in our DFT code, 2 runs (4 atoms): 125 to 132 s each on 8 vCPUs (AMD EPYC)."]}